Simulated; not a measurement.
{"material": "amorphous Si₇₅Sr₁₉Ti₆ oxide", "family": "silicate, aluminate and oxynitride glasses", "design": {"Al": 0, "Mg": 0, "Sr": 19, "La": 0, "Y": 0, "Sc": 0, "Ta": 0, "Ti": 6, "nitrogen": 0}, "nominal_atomic_percent": {"Si": 26.69, "Sr": 6.76, "Ti": 2.13, "O": 64.41}, "method": "One small cell of this glass, which a learned potential quenched from the melt. r²SCAN in the DFT code relaxed the atoms without spin, in a cell whose volume the potential had set, and HSE06 was run on the result. A gap lies between a cell's highest filled and lowest empty levels at Γ, so tail and defect states count. The formation energy is from the elements' crystals and O₂ and N₂ molecules, with no correction. The quench is many orders of magnitude faster than any real melt's, and the glass has no hydrogen or pores, so a deposited film may be denser or lighter. This composition may crystallise or unmix when it is really melted.", "check_against_measurements": "None of these values has been checked against measurements.", "atoms_in_the_cell": {"O": 51, "Si": 21, "Sr": 5, "Ti": 2}, "shows_crystalline_order": false, "formation_energy_ev_per_atom": -3.007, "r2scan_gap_ev": 3.388, "hse06_gap_ev": 4.722, "relaxation": {"converged": true, "steps": 7, "energy_change_ev": -0.129, "largest_force_left_ev_per_angstrom": 0.048}, "structure_from_the_learned_potential": {"cubic_cell_side_angstrom": 10.597, "positions_angstrom": {"O": [[3.461, 2.095, 8.94], [3.451, 1.871, 3.077], [7.293, 8.682, 1.514], [6.396, 2.081, 2.428], [3.576, 8.171, 7.985], [4.881, 0.332, 0.752], [10.217, 3.226, 5.032], [8.413, 4.985, 5.062], [10.047, 10.331, 6.628], [8.098, 6.431, 8.759], [10.012, 0.695, 1.05], [7.896, 4.207, 2.416], [10.413, 9.054, 2.743], [10.421, 2.798, 9.783], [3.188, 0.74, 6.752], [5.619, 1.938, 7.464], [1.096, 10.21, 8.381], [9.183, 0.641, 9.14], [5.354, 9.274, 6.12], [4.863, 5.579, 1.59], [3.532, 7.816, 0.971], [2.952, 6.508, 3.063], [5.711, 5.992, 9.686], [9.212, 8.815, 8.812], [3.725, 4.385, 10.175], [4.871, 10.358, 8.508], [0.08, 6.65, 9.576], [6.193, 3.763, 0.375], [6.553, 0.909, 5.281], [6.074, 5.793, 7.083], [8.153, 2.25, 0.442], [5.609, 3.619, 5.548], [9.821, 4.196, 7.452], [4.012, 5.768, 5.377], [1.666, 4.171, 8.63], [10.064, 7.139, 7.054], [7.934, 2.774, 6.417], [7.246, 9.034, 4.265], [1.685, 7.18, 5.294], [0.818, 9.174, 0.365], [3.936, 4.332, 7.521], [5.019, 10.246, 3.645], [1.454, 0.843, 4.729], [1.689, 0.292, 2.125], [1.82, 4.644, 4.546], [8.084, 6.788, 3.269], [6.218, 8.177, 8.337], [10.21, 5.109, 3.137], [0.783, 2.137, 7.322], [5.459, 7.525, 3.069], [1.002, 2.756, 2.91]], "Si": [[0.354, 10.047, 1.616], [9.549, 7.183, 8.566], [4.938, 4.879, 6.35], [6.045, 10.013, 4.85], [9.083, 3.828, 6.026], [4.915, 8.92, 7.63], [0.302, 3.32, 8.312], [6.541, 6.564, 8.445], [7.01, 8.034, 2.919], [1.907, 1.425, 3.268], [10.064, 10.102, 8.265], [4.236, 6.985, 2.13], [2.603, 6.094, 4.594], [4.267, 1.156, 7.856], [6.428, 2.3, 6.105], [8.574, 5.254, 3.449], [7.183, 3.085, 1.458], [0.533, 3.935, 3.894], [5.139, 4.945, 0.158], [3.219, 3.703, 8.823], [9.513, 1.616, 10.432]], "Sr": [[1.786, 6.664, 7.676], [2.971, 9.726, 10.231], [6.993, 9.959, 10.238], [0.909, 7.008, 1.234], [9.92, 8.367, 4.991]], "Ti": [[4.908, 0.978, 2.384], [1.304, 0.612, 6.569]]}}, "structure_relaxed_by_dft": {"cubic_cell_side_angstrom": 10.597, "positions_angstrom": {"O": [[3.501, 2.105, 8.953], [3.414, 1.862, 3.105], [7.311, 8.678, 1.551], [6.404, 2.079, 2.406], [3.561, 8.198, 7.962], [4.849, 0.324, 0.81], [10.221, 3.231, 5.069], [8.37, 4.939, 5.079], [10.101, 10.317, 6.657], [8.1, 6.45, 8.707], [10.005, 0.689, 1.033], [7.881, 4.217, 2.405], [10.377, 9.021, 2.695], [10.437, 2.814, 9.794], [3.188, 0.71, 6.793], [5.626, 1.923, 7.451], [1.119, 10.27, 8.413], [9.193, 0.665, 9.129], [5.337, 9.33, 6.124], [4.894, 5.597, 1.569], [3.53, 7.818, 0.972], [2.958, 6.477, 3.045], [5.708, 6.011, 9.656], [9.243, 8.822, 8.847], [3.732, 4.411, 10.164], [4.886, 10.363, 8.546], [0.066, 6.627, 9.551], [6.195, 3.769, 0.346], [6.548, 0.925, 5.237], [6.075, 5.797, 7.052], [8.173, 2.283, 0.432], [5.638, 3.61, 5.541], [9.814, 4.202, 7.471], [4.012, 5.758, 5.381], [1.684, 4.176, 8.62], [10.08, 7.175, 7.034], [7.948, 2.736, 6.447], [7.235, 9.021, 4.288], [1.692, 7.155, 5.267], [0.82, 9.177, 0.338], [3.97, 4.312, 7.515], [5.03, 10.219, 3.602], [1.424, 0.828, 4.749], [1.654, 0.269, 2.145], [1.83, 4.625, 4.532], [8.062, 6.766, 3.271], [6.207, 8.184, 8.308], [10.188, 5.096, 3.186], [0.784, 2.168, 7.331], [5.439, 7.53, 3.072], [0.949, 2.724, 2.925]], "Si": [[0.337, 10.028, 1.594], [9.556, 7.197, 8.541], [4.949, 4.865, 6.332], [6.031, 10.015, 4.829], [9.076, 3.815, 6.047], [4.9, 8.939, 7.631], [0.307, 3.336, 8.329], [6.54, 6.577, 8.406], [6.994, 8.028, 2.941], [1.879, 1.401, 3.281], [10.093, 10.104, 8.299], [4.229, 6.982, 2.122], [2.61, 6.075, 4.574], [4.278, 1.145, 7.872], [6.438, 2.287, 6.097], [8.548, 5.241, 3.469], [7.177, 3.096, 1.441], [0.528, 3.917, 3.914], [5.149, 4.966, 0.14], [3.24, 3.703, 8.817], [9.517, 1.623, 10.425]], "Sr": [[1.781, 6.673, 7.646], [2.976, 9.735, 10.253], [6.991, 9.925, 10.287], [0.864, 7.026, 1.235], [10.007, 8.404, 4.97]], "Ti": [[4.898, 1.001, 2.402], [1.297, 0.629, 6.602]]}}, "run_times": ["a learned potential's quench at 7 K/ps in LAMMPS, 4 melts to a run, 4 runs (399 to 402 atoms): 3,385 to 3,914 s each on 4 vCPUs (AMD EPYC).", "a learned potential's quench of 6 small cells in LAMMPS (79 atoms): 264 s on 4 vCPUs (AMD EPYC).", "r²SCAN relaxation, 6 runs (79 to 81 atoms): 48 to 119 s each on 16 vCPUs (Intel Xeon).", "r²SCAN single point, 6 runs (79 to 81 atoms): 8 to 14 s each on 16 vCPUs (Intel Xeon).", "HSE06 single point, 6 runs (79 to 81 atoms): 15 to 27 s each on 16 vCPUs (Intel Xeon)."]}